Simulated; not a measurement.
{"formula": "Ta3V2Ga3", "space_group": "P6_3/mcm", "property": "Bader charges", "method": {"name": "r²SCAN, with Bader's analysis of the density", "program": "our DFT code", "known_error": "In our tests on over 100 crystals, our DFT code's and VASP's mean charges of an element differed by 0.01 e in the median, and by about 0.3 e at most, in perchlorates, where our DFT code's match a calculation with all the electrons."}, "notes": ["A Bader charge is not an oxidation state: in a salt it's usually smaller, and in an alloy it also counts how the atoms share the space.", "Our own script averages the atoms' charges, and gives any maximum of the density on a bond between two like atoms of a non-metal or metalloid to those atoms.", "Electrons between the atoms, as in an electride, count as an atom's unless the density has a maximum there.", "The values leave out spin–orbit coupling."], "caution": "The crystal's structure or ground state is in some doubt; see the notes after the results.", "values": {"mean_charges_e": {"Ta": 0.59, "V": 0.74, "Ga": -1.08}, "mean_basin_volumes_Å3": {"Ta": 17.1, "V": 11.2, "Ga": 16.8}}, "structure": {"cell": {"a": 7.549, "c": 5.038}, "sites": [["Ta", "6g", 0.2338, 0, 0.25], ["V", "4d", "1/3", "2/3", 0], ["Ga", "6g", 0.5928, 0, 0.25]], "relaxed_in": "r²SCAN", "starting_structure": "a guess, made by putting other elements into another crystal's structure, and relaxing or resizing it with learned potentials"}, "ground_state": {"method": "r²SCAN", "program": "our DFT code", "energy_above_hull_meV_per_atom": 2, "magnetic_order": "antiferromagnetic"}, "notes_on_the_results": {"notes": ["The remaining notes are on the crystal's structure and ground state.", "Only some starts reach its moments, and DFT often gives such a metal moments that the real one lacks, so this one's may not be real."]}, "run_times": {"this_property": ["Our DFT code, r²SCAN single point with Bader charges (16 atoms, 490 k-points, spin-polarised): 58 s on 16 vCPUs (AMD EPYC)."]}}